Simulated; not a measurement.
{"formula": "RbBaPTe4", "space_group": "P2_1/m", "property": "Bader charges", "method": {"name": "r²SCAN+rVV10, with Bader's analysis of the density", "program": "our DFT code", "known_error": "In our tests on over 100 crystals, our DFT code's and VASP's mean charges of an element differed by 0.01 e in the median, and by about 0.3 e at most, in perchlorates, where our DFT code's match a calculation with all the electrons."}, "notes": ["Sites are numbered by element in the order of the structure's list, and are given only where an element's atoms differ by 0.05 e or more.", "A Bader charge is not an oxidation state: in a salt it's usually smaller, and in an alloy it also counts how the atoms share the space.", "Our own script averages the atoms' charges, and gives any maximum of the density on a bond between two like atoms of a non-metal or metalloid to those atoms.", "The values leave out spin–orbit coupling."], "caution": "The crystal's structure or ground state is in some doubt; see the notes after the results.", "values": {"mean_charges_e": {"Rb": 0.81, "Ba": 1.42, "P": -0.21, "Te": -0.5}, "charges_of_unlike_sites_e": {"Te1": -0.56, "Te2": -0.49, "Te3": -0.48}, "mean_basin_volumes_Å3": {"Rb": 30.2, "Ba": 29.1, "P": 19.6, "Te": 47.4}}, "structure": {"cell": {"a": 7.359, "b": 7.619, "c": 10.129, "beta": 108.8}, "sites": [["Rb", "2e", 0.1933, 0.25, 0.4122], ["Ba", "2e", 0.2915, 0.25, 0.9622], ["P", "2e", 0.6833, 0.25, 0.7841], ["Te", "2e", 0.843, 0.25, 0.0396], ["Te", "2e", 0.9103, 0.25, 0.6543], ["Te", "4f", 0.4736, -0.0076, 0.7293]], "relaxed_in": "r²SCAN+rVV10", "starting_structure": "a guess, made by putting other elements into a known structure and scaling its cell"}, "ground_state": {"method": "r²SCAN+rVV10", "program": "our DFT code", "energy_above_hull_meV_per_atom": 70, "magnetic_order": "none"}, "notes_on_the_results": {"notes": ["The remaining notes are on the crystal's structure and ground state.", "In r²SCAN+rVV10, a gap as narrow as this crystal's is often half the real one, or less."]}, "run_times": {"this_property": ["Our DFT code, r²SCAN+rVV10 single point with Bader charges (14 atoms, 72 k-points): 24 s on 16 vCPUs (Intel Xeon)."]}}